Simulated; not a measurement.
{"series": "Paramagnetic pairs with an interstitial H in rock-salt MgO, at the charge 0", "what_changes": "its partner (a small v is a vacancy)", "about": "These values are gathered from the members' own records, and the series may have further members that aren't given here. A pair of members is compared in the methods that have both. The methods disagree on it if two put it in opposite orders, each by more than any stated margin, and it's otherwise too close to tell if one is within that margin. Signs are counted likewise. A percentage is null where the mean size is within the margin. Agreement between methods doesn't show that they're right.", "quantities": [{"quantity": "the principal hyperfine coupling of ²⁵Mg, for the shell and along the axis where it's largest in HSE06, in MHz", "methods_and_checks": ["These are calculated by DFT in VASP, in HSE06, a dielectric-dependent PBE0, r²SCAN and PBEsol, all at HSE06's static structure, with no spin–orbit coupling. Even in the hybrids, a small isotropic part can be off by tens of per cent or more for that reason, as each record's tests on radicals show. Each cell has one k-point. For the same spin density a coupling goes as 1/S. Against measured couplings, HSE06's median error in size was 7% for nuclei other than transition-metal guests' own, which passed our check, and 39% for those, which missed it: d³ and d⁵ ions were too small, and the d⁷ and d⁸ ions of Co, Ni and Cu too large."], "members": [{"member": "Ti_Mg, S = 1/2", "note": "the PAW file's error in its metal's a is large", "HSE06": 0.9, "DD-PBE0": 0.98, "r²SCAN": 0.8, "PBEsol": 0.29}, {"member": "v_Mg, S = 1/2", "HSE06": 6.45, "DD-PBE0": 6.06, "r²SCAN": 5.0, "PBEsol": 3.22}], "agreement": {"margin": 1.0, "all methods": {"on_each_member's_sign": {"agree": 1, "disagree": 0, "too_close_to_tell": 1}, "on_each_pair's_order": {"agree": 1, "disagree": 0}}, "DD-PBE0 against HSE06": {"on_each_member's_sign": {"agree": 1, "disagree": 0, "too_close_to_tell": 1}, "on_each_pair's_order": {"agree": 1, "disagree": 0}, "mean_difference": -0.155, "mean_absolute_difference_as_percent_of_the_mean_size": 6.4, "mean_absolute_difference_in_changes_between_members_as_percent_of_their_mean_size": 8.5}, "r²SCAN against HSE06": {"on_each_member's_sign": {"agree": 1, "disagree": 0, "too_close_to_tell": 1}, "on_each_pair's_order": {"agree": 1, "disagree": 0}, "mean_difference": -0.775, "mean_absolute_difference_as_percent_of_the_mean_size": 21.1, "mean_absolute_difference_in_changes_between_members_as_percent_of_their_mean_size": 24.3}, "PBEsol against HSE06": {"on_each_member's_sign": {"agree": 1, "disagree": 0, "too_close_to_tell": 1}, "on_each_pair's_order": {"agree": 1, "disagree": 0}, "mean_difference": -1.92, "mean_absolute_difference_as_percent_of_the_mean_size": 52.2, "mean_absolute_difference_in_changes_between_members_as_percent_of_their_mean_size": 47.2}}}, {"quantity": "the principal hyperfine coupling of ¹⁷O, for the shell and along the axis where it's largest in HSE06, in MHz", "methods_and_checks": ["These are calculated by DFT in VASP, in HSE06, a dielectric-dependent PBE0, r²SCAN and PBEsol, all at HSE06's static structure, with no spin–orbit coupling. Even in the hybrids, a small isotropic part can be off by tens of per cent or more for that reason, as each record's tests on radicals show. Each cell has one k-point. For the same spin density a coupling goes as 1/S. Against measured couplings, HSE06's median error in size was 7% for nuclei other than transition-metal guests' own, which passed our check, and 39% for those, which missed it: d³ and d⁵ ions were too small, and the d⁷ and d⁸ ions of Co, Ni and Cu too large."], "members": [{"member": "Ti_Mg, S = 1/2", "note": "the PAW file's error in its metal's a is large", "HSE06": 11.4, "DD-PBE0": 11.2, "r²SCAN": 9.3, "PBEsol": 11.6}, {"member": "v_Mg, S = 1/2", "HSE06": -277.0, "DD-PBE0": -300.0, "r²SCAN": -256.0, "PBEsol": -155.0}], "agreement": {"margin": 1.0, "all methods": {"on_each_member's_sign": {"agree": 2, "disagree": 0}, "on_each_pair's_order": {"agree": 1, "disagree": 0}}, "DD-PBE0 against HSE06": {"on_each_member's_sign": {"agree": 2, "disagree": 0}, "on_each_pair's_order": {"agree": 1, "disagree": 0}, "mean_difference": -11.6, "mean_absolute_difference_as_percent_of_the_mean_size": 8.0, "mean_absolute_difference_in_changes_between_members_as_percent_of_their_mean_size": 7.9}, "r²SCAN against HSE06": {"on_each_member's_sign": {"agree": 2, "disagree": 0}, "on_each_pair's_order": {"agree": 1, "disagree": 0}, "mean_difference": 9.45, "mean_absolute_difference_as_percent_of_the_mean_size": 8.0, "mean_absolute_difference_in_changes_between_members_as_percent_of_their_mean_size": 8.0}, "PBEsol against HSE06": {"on_each_member's_sign": {"agree": 2, "disagree": 0}, "on_each_pair's_order": {"agree": 1, "disagree": 0}, "mean_difference": 61.1, "mean_absolute_difference_as_percent_of_the_mean_size": 42.4, "mean_absolute_difference_in_changes_between_members_as_percent_of_their_mean_size": 42.2}}}]}